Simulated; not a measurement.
{"formula": "Al2P4S13", "space_group": "P-1", "property": "effective masses", "method": {"name": "r²SCAN+rVV10 without spin–orbit coupling or phonons, as the bare bands' conductivity masses, averaged over each edge's carriers at 300 K", "program": "The DFT code and BoltzTraP2 26.3.1"}, "notes": ["A carrier's mass is the harmonic mean over directions.", "The distance to the next band is the least at one k-point, among the states within 0.1 eV of the edge.", "Coordinates of k are in the reciprocal axes of the conventional cell.", "The remaining notes are on the crystal's structure and ground state.", "The gap in r²SCAN+rVV10 is typically 20 to 30% too narrow, by our tests."], "caution": "Some of these results are doubtful; see the notes after them.", "structure": {"cell": {"a": 9.139, "b": 9.699, "c": 11.618, "alpha": 72.67, "beta": 69.32, "gamma": 69.13}, "sites": [["Al", "2i", 0.0993, 0.0124, 0.108], ["Al", "2i", 0.3987, 0.4882, 0.3917], ["P", "2i", -0.0002, 0.7463, 0.109], ["P", "2i", 0.2627, 0.4284, 0.2231], ["P", "2i", 0.2752, 0.0646, 0.2494], ["P", "2i", 0.3711, 0.7657, 0.4754], ["S", "2i", 0.0222, 0.1743, 0.7432], ["S", "2i", 0.0338, 0.1416, 0.2771], ["S", "2i", 0.0737, 0.5092, 0.1326], ["S", "2i", 0.1578, 0.8466, 0.9592], ["S", "2i", 0.2035, 0.2003, 0.9439], ["S", "2i", 0.1816, 0.3863, 0.41], ["S", "2i", 0.1956, 0.704, 0.4554], ["S", "2i", 0.3494, 0.9983, 0.4166], ["S", "2i", 0.3672, 0.9082, 0.1442], ["S", "2i", 0.3999, 0.2313, 0.1473], ["S", "2i", 0.4149, 0.5558, 0.1675], ["S", "2i", 0.3846, 0.732, 0.6516], ["S", "2i", 0.4131, 0.3709, 0.616]], "relaxed_in": "r²SCAN+rVV10", "starting_structure": "a guess, made by putting other elements into another crystal's structure, and relaxing or resizing it with learned potentials"}, "values": {"electron_mass_mₑ": 3.7, "electron_masses_by_direction_mₑ": {"at 23° from [1−11]": 1.7, "at 12° from [111]": 7.0, "at 13° from [10−1]": 13}, "electron_mass_within_layers_mₑ": 2.8, "electron_density_of_states_mass_mₑ": 6.0, "effective_density_of_conduction_states_at_300_K_per_cm3": 3.7e+20, "conduction_bottom_at": "near k = (0.26, 0.33, 0.12)", "distance_to_the_next_conduction_band_eV": 0.0, "hole_mass_mₑ": 2.8, "hole_masses_by_direction_mₑ": {"at 8° from [101]": 1.3, "at 7° from the normal to the ac plane": 3.9, "at 12° from [10−1]": 17}, "hole_mass_within_layers_mₑ": 2.0, "hole_density_of_states_mass_mₑ": 4.6, "effective_density_of_valence_states_at_300_K_per_cm3": 2.5e+20, "valence_top_at": "near k = (0.25, 0.04, −0.19)", "distance_to_the_next_valence_band_eV": 0.01}, "ground_state": {"method": "r²SCAN+rVV10", "program": "dft", "energy_above_hull_meV_per_atom": 0, "magnetic_order": "none"}, "notes_on_the_results": {"on_the_method": {"known_error": "We have no test on bands as narrow as its electrons', whose masses depend strongly on the functional, and whose real carriers often hop as small polarons, while in our tests the holes' masses of nine semiconductors were 13% off HSE06's."}}, "run_times": {"this_property": ["r²SCAN+rVV10 single point with band energies, 7 runs (38 atoms, 12 k-points): from 9 s (bands at 2 k-points) to 1.9 min (bands at 265 k-points) on 16 vCPUs (AMD EPYC), summing to 7.1 min.", "BoltzTraP2, band interpolation and Boltzmann transport (38 atoms, 13 bands, 593 irreducible k-points): 16 s on 4 vCPUs (Intel Xeon).", "Together these used 1.9 vCPU-hours."]}}